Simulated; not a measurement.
{"series": "Adsorption of Ti(NMe2)4 on NHx-ended nitrides", "what_changes": "the nitride", "about": "These values are gathered from the members' own records, and the series may have further members that aren't given here. A pair of members is compared in the methods that have both. The methods disagree on it if two put it in opposite orders, each by more than any stated margin, and it's otherwise too close to tell if one is within that margin. Signs are counted likewise. A percentage is null where the mean size is within the margin. Agreement between methods doesn't show that they're right.", "quantities": [{"quantity": "adsorption energy, in eV", "methods_and_checks": ["Plane-wave PAW DFT, with one adsorbate in a periodic slab's cell. A learned potential proposed the poses, r²SCAN+rVV10 relaxed the best, and the other functionals took its lowest structure, which they relaxed again on metals and left as it was elsewhere, so another form may be lower in them. Each value is for the lowest structure found in which the adsorbate stays whole, counted from the clean slab and the free adsorbate, and is negative for binding. A member that reacted in every start, or in effect in its lowest structure, is missing. Reactions weren't searched for and no barrier was calculated, so a member with no remark on a lower product may be only metastable too. Members can also differ in their cell, as each one's coverage shows, and unlike surfaces in their slab's thickness and in how fully they're ended."], "members": [{"member": "AlN(0001), with NH₂ on three in four of the top Al atoms and NH₃ on the rest", "note": "1.0 per nm²; no bond to the surface; its class is unchecked against measurements", "r²SCAN+rVV10": -0.73, "rev-vdW-DF2": -0.62, "RPBE-D3": -0.73, "HSE06-D3": -0.76, "ωB97M-V": -0.8}, {"member": "β-Si₃N₄(0001) with 6.0 NH₂ and 6.0 NH per nm²", "note": "0.7 per nm²; hydrogen-bonded; its class is unchecked against measurements", "r²SCAN+rVV10": -0.88, "rev-vdW-DF2": -0.71, "RPBE-D3": -0.91, "HSE06-D3": -0.89, "ωB97M-V": -0.91}, {"member": "GaN(0001), with NH₂ on three in four of the top Ga atoms and NH₃ on the rest", "note": "1.0 per nm²; no bond to the surface; its class is unchecked against measurements", "r²SCAN+rVV10": -0.72, "rev-vdW-DF2": -0.58, "RPBE-D3": -0.68, "HSE06-D3": -0.74, "ωB97M-V": -0.78}, {"member": "θ-TaN(0001), with a full layer of NH in the places of the next N", "note": "1.1 per nm²; no bond to the surface; without the slab its periodic images attract it by 0.07 eV in r²SCAN+rVV10; its class is unchecked against measurements", "r²SCAN+rVV10": -0.89, "rev-vdW-DF2": -0.75, "vdW-DF2": -0.79}], "agreement": {"margin": 0.05, "all methods": {"on_each_member's_sign": {"agree": 4, "disagree": 0}, "on_each_pair's_order": {"agree": 4, "disagree": 0, "too_close_to_tell": 2}}, "rev-vdW-DF2 against r²SCAN+rVV10": {"on_each_member's_sign": {"agree": 4, "disagree": 0}, "on_each_pair's_order": {"agree": 4, "disagree": 0, "too_close_to_tell": 2}, "mean_difference": 0.14, "mean_absolute_difference_as_percent_of_the_mean_size": 17.4, "mean_absolute_difference_in_changes_between_members_as_percent_of_their_mean_size": 27.3}, "RPBE-D3 against r²SCAN+rVV10": {"on_each_member's_sign": {"agree": 3, "disagree": 0}, "on_each_pair's_order": {"agree": 2, "disagree": 0, "too_close_to_tell": 1}, "mean_difference": 0.00333, "mean_absolute_difference_as_percent_of_the_mean_size": 3.0, "mean_absolute_difference_in_changes_between_members_as_percent_of_their_mean_size": 43.7}, "HSE06-D3 against r²SCAN+rVV10": {"on_each_member's_sign": {"agree": 3, "disagree": 0}, "on_each_pair's_order": {"agree": 2, "disagree": 0, "too_close_to_tell": 1}, "mean_difference": -0.02, "mean_absolute_difference_as_percent_of_the_mean_size": 2.6, "mean_absolute_difference_in_changes_between_members_as_percent_of_their_mean_size": 12.5}, "ωB97M-V against r²SCAN+rVV10": {"on_each_member's_sign": {"agree": 3, "disagree": 0}, "on_each_pair's_order": {"agree": 2, "disagree": 0, "too_close_to_tell": 1}, "mean_difference": -0.0533, "mean_absolute_difference_as_percent_of_the_mean_size": 6.9, "mean_absolute_difference_in_changes_between_members_as_percent_of_their_mean_size": 25.0}}}]}